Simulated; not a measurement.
{"property": "nucleation of a metal on a surface: a small cluster, flat against heaped", "metal": "Pd", "atoms": 4, "substrate": "bare α-Al₂O₃(0001)", "series": ["Pd clusters on bare α-Al₂O₃(0001), by the number of atoms", "Clusters of 4 atoms on bare α-Al₂O₃(0001), by the metal", "Clusters of 4 Pd atoms, by the substrate"], "slab": "The slab was cut from the bulk crystal, with 4 Al–O₃–Al layers, of which the lowest is held. Its back is bare and relaxed. Its cell has 140 atoms.", "method": "Plane-wave PAW DFT, with a dipole correction, a 2×2 k-mesh and 0.03 eV of Gaussian smearing, from which the energies are extrapolated to none. r²SCAN+rVV10 (cutoff 570 eV) chose the structures. PBEsol (510 eV) and rev-vdW-DF2 (510 eV) relaxed those again wherever they give a value, with no wider search. All are on r²SCAN+rVV10's lattice. HSE06+D3(BJ) (510 eV) gives single points on r²SCAN+rVV10's structures. In the DFT code each final energy had a search for lower electronic states with collinear spins, which doesn't try every magnetic order. There is no spin–orbit, zero-point or thermal term, and no vibrations were calculated. The free atom is in each method's lowest state, which needn't be the real atom's.", "search": "The learned potentials PET-MAD-S v1.6.0 and PET-OMat-S v1.0.0 (with D3) and a third one relaxed 450 random, grown and altered starts, and any that split or came within 4.3 Å of its periodic image was dropped. r²SCAN+rVV10 at 450 eV on a 1×1 k-mesh shifted off Γ began to relax 18 of their low structures, and went on with 7, of which 4 had the full settings. A potential also chose some of the relaxations' steps, but every structure here ends on DFT's own forces (at most 0.06 eV/Å, or 0.08 in the other relaxed methods).", "definitions": "A cluster is heaped if an atom sits on top of others, or stands over 1.2 Å above one and clearly further from the slab, so an upright one counts. Any other is called flat, and can be tilted, puckered or even three-dimensional. Either may be a saddle. One under which a bond of the slab has parted counts apart, as reacted. Reactions, alloying and defects weren't searched for. But for their difference, the energies are of the lower of flat and heaped, and a positive binding is a gain.", "known_errors": "This method missed our own marks against measurements. In r²SCAN+rVV10, dimers' binding on metals had a median error of 47% (0.09 eV; always guessing the measured median gives 34%), too strong in 6 of 14, with the right sign in 10 of 11 changes over 0.1 eV. Lone atoms' binding, nearly all on metals, had a median error of 26% (0.53 eV; always guessing the measured median gives 15%), too strong in 21 of 26, with the right sign in 48 of 62 changes over 0.1 eV. Whether the flat cluster of six is the lower gave the observed wetting in 50 of 59 pairs, and wrongly said 'wets' in 9 and 'does not wet' in 0, while guessing that metals alone are wetted gets 50. No nitride, silica or passivated face was among these. A search of twice the effort from another seed, on 25 random pairs of this sort, ended over 0.1 eV lower for 8 of 129 structures and as much higher for 1 (by at most 1.2 eV, or 11% of that one's binding against free atoms). It found 6 forms that the first hadn't, and missed 3. With a denser mesh (and a metal one layer thicker) or a wider sheet, the binding per atom of 12 clusters of four against free atoms moved by at most 0.09 eV (2%). Heaped less flat moved by at most 0.11 eV (10% of its mean size), but for one case whose new search missed the lowest heap, by 2.0 eV.", "doubts": ["Bulk Pd is magnetic in r²SCAN+rVV10, which the real metal isn't."], "note": "Its flat form's atoms differ in height by 1.4 Å, so that form isn't a level layer.", "energies_eV": {"heaped less flat, for the whole cluster (positive if flat is lower)": {"r²SCAN+rVV10": 0.28, "PBEsol": 0.48, "rev-vdW-DF2": 0.44, "HSE06+D3(BJ)": 0.26}, "binding per atom, against lone adatoms": {"r²SCAN+rVV10": 0.95, "PBEsol": 1.08, "rev-vdW-DF2": 0.91, "HSE06+D3(BJ)": 0.65}, "binding of the last atom, against a lone adatom": {"r²SCAN+rVV10": 1.74, "PBEsol": 2.12, "rev-vdW-DF2": 1.84}, "energy per atom over the bulk metal": {"r²SCAN+rVV10": 1.65, "PBEsol": 1.66, "rev-vdW-DF2": 1.5}, "binding per atom, against free atoms": {"r²SCAN+rVV10": 2.79, "PBEsol": 2.78, "rev-vdW-DF2": 2.52, "HSE06+D3(BJ)": 2.2}, "binding against two clusters, of 2 and 2 atoms": {"r²SCAN+rVV10": 2.41, "PBEsol": 2.61, "rev-vdW-DF2": 2.27, "HSE06+D3(BJ)": 1.84}}, "agreement_on_the_sign": {"heaped less flat, for the whole cluster (positive if flat is lower)": "all 4 methods agree", "binding per atom, against lone adatoms": "all 4 methods agree"}, "structures_in_r²SCAN+rVV10": {"surface_cell_ang": [[12.58, 0.0], [-6.29, 10.89]], "flat": {"shape": "three-dimensional", "raised_atoms": 0, "distances_between_neighbours_ang": [2.48, 2.48, 2.54, 2.55, 2.88, 3.26], "each_atom's_nearest_in_the_slab_ang": ["O 2.18, O 2.24", "Al 2.49", "Al 2.50", "O 2.29, O 2.31"], "heights_over_the_clean_slab's_highest_atom_but_H_ang": [1.54, 2.8, 2.89, 1.65], "largest_move_of_a_slab_atom_but_H_ang": 0.48, "bader_charge_e": -0.31, "atoms'_Hirshfeld_moments_muB": [-0.2, 0.0, 0.0, 0.1], "moment_of_the_cell_muB": 0.0, "highest_filled_and_lowest_empty_level_on_the_mesh_from_the_vacuum_eV": [-4.8, -4.21], "binding_within_the_cluster_lifted_off_and_frozen_eV": 7.03, "binding_of_that_frozen_cluster_to_the_slab_eV": 4.13, "distance_to_its_periodic_image_ang": 9.6, "atoms_from_its_middle_ang": ["Pd 1.39 0.31 -0.68", "Pd 0.33 -1.64 0.58", "Pd -0.27 1.56 0.67", "Pd -1.45 -0.23 -0.57"], "nearest_slab_atoms_ang": ["O 1.12 1.62 -2.39", "O 2.75 -0.39 -2.31", "O -1.67 1.15 -2.39", "O -2.39 -1.43 -2.30", "Al 0.47 -2.41 -1.78", "Al -0.43 2.21 -1.73", "O 0.24 -0.86 -2.58", "Al -1.29 -0.37 -3.34", "Al 1.35 0.13 -3.66", "Al -4.02 -0.90 -2.26", "Al 4.10 0.67 -2.26"]}, "heaped": {"shape": "three-dimensional", "raised_atoms": 1, "distances_between_neighbours_ang": [2.53, 2.56, 2.56, 2.57, 2.59, 2.83], "each_atom's_nearest_in_the_slab_ang": ["O 2.18, O 2.47", "Al 2.51", "Al 4.31", "O 2.29, Al 2.46"], "heights_over_the_clean_slab's_highest_atom_but_H_ang": [1.61, 2.58, 4.03, 2.07], "largest_move_of_a_slab_atom_but_H_ang": 0.39, "bader_charge_e": -0.21, "atoms'_Hirshfeld_moments_muB": [0.7, 0.3, 0.5, 0.4], "moment_of_the_cell_muB": 2.0, "highest_filled_and_lowest_empty_level_on_the_mesh_from_the_vacuum_eV": [-4.76, -4.03], "binding_within_the_cluster_lifted_off_and_frozen_eV": 7.5, "binding_of_that_frozen_cluster_to_the_slab_eV": 3.38, "distance_to_its_periodic_image_ang": 9.9, "atoms_from_its_middle_ang": ["Pd -0.42 -1.12 -0.96", "Pd -1.20 1.15 0.01", "Pd 0.13 -0.49 1.46", "Pd 1.49 0.46 -0.50"], "nearest_slab_atoms_ang": ["O -0.72 -0.15 -2.89", "O 1.97 0.54 -2.74", "Al 2.26 -1.10 -2.24", "O 0.96 -2.14 -2.74", "O -1.58 -2.53 -2.69", "Al -2.22 0.46 -2.18", "Al -0.42 -1.61 -3.99", "O -2.48 2.08 -2.70", "O 0.07 2.47 -2.72", "Al 0.46 0.98 -3.65"]}}, "states_in_HSE06+D3(BJ)": {"flat": {"moment_of_the_cell_muB": 0.0, "highest_filled_and_lowest_empty_level_on_the_mesh_from_the_vacuum_eV": [-5.34, -3.67]}, "heaped": {"moment_of_the_cell_muB": 2.0, "highest_filled_and_lowest_empty_level_on_the_mesh_from_the_vacuum_eV": [-5.32, -3.53]}, "clean slab": {"band_edges_from_the_vacuum_on_a_3x3_mesh_through_Gamma_eV": [-7.36, -1.19]}, "D3's_part_of_heaped_less_flat_which_can_jump_with_coordination_eV": 0.17}, "lone_adatom": {"binding_against_the_free_atom_eV": {"r²SCAN+rVV10": 1.84, "PBEsol": 1.7, "rev-vdW-DF2": 1.61, "HSE06+D3(BJ)": 1.55}, "in_r²SCAN+rVV10": {"each_atom's_nearest_in_the_slab_ang": ["O 2.12, Al 2.38"], "heights_over_the_clean_slab's_highest_atom_but_H_ang": [1.91], "largest_move_of_a_slab_atom_but_H_ang": 0.33, "bader_charge_e": -0.1, "atoms'_Hirshfeld_moments_muB": [0.0], "moment_of_the_cell_muB": 0.0, "highest_filled_and_lowest_empty_level_on_the_mesh_from_the_vacuum_eV": [-4.72, -2.92]}}, "free_atom's_unpaired_electrons": {"r²SCAN+rVV10": 0.0, "PBEsol": 0.0, "rev-vdW-DF2": 0.0, "HSE06+D3(BJ)": 0.0}, "bulk_metal_cohesive_energy_eV": {"r²SCAN+rVV10": 4.44, "PBEsol": 4.44, "rev-vdW-DF2": 4.02}, "clean_slab_in_r²SCAN+rVV10": {"band_edges_from_the_vacuum_on_a_3x3_mesh_through_Gamma_eV": [-6.64, -1.28]}, "other_runs": "Those of the lone adatom, the clean slab and the other references are in this pair's record of two atoms, and each smaller cluster's in its own.", "run_times": ["relaxations with a learned potential, and not DFT, 5 runs (144 atoms): 1 to 19 s each on one shared H100.", "search for a cluster's structures on the learned potential PET-MAD-S v1.6.0 (144 atoms): 1,206 s on 8 vCPUs (AMD EPYC).", "search for a cluster's structures on the learned potential PET-OMat-S v1.0.0 (144 atoms): 927 s on 8 vCPUs (AMD EPYC).", "r²SCAN+rVV10 points of a first look at a cluster, in the DFT code, 7 runs (144 atoms): 101 to 491 s each on 8 vCPUs (AMD EPYC, Intel Xeon).", "r²SCAN+rVV10 points of a first look at a cluster (first steps chosen on PET-MAD-S v1.6.0, corrected to them), in the DFT code, 4 runs (144 atoms): 146 to 239 s each on 8 vCPUs (AMD EPYC).", "r²SCAN+rVV10 points of a first look at a cluster (first steps chosen on PET-OMat-S v1.0.0, corrected to them), in the DFT code, 7 runs (144 atoms): 136 to 334 s each on 8 vCPUs (AMD EPYC, Intel Xeon).", "r²SCAN+rVV10 points that relax a cluster (first steps chosen on PET-OMat-S v1.0.0, corrected to them), in the DFT code, 5 runs (144 atoms): 267 to 1,127 s each on 8 vCPUs (AMD EPYC, AMD EPYC 9755, Intel Xeon).", "r²SCAN+rVV10 points that relax a cluster (first steps chosen on PET-MAD-S v1.6.0, corrected to them), in the DFT code, 2 runs (144 atoms): 139 to 235 s each on 8 vCPUs (AMD EPYC, Intel Xeon).", "r²SCAN+rVV10 points that relax a cluster, with the search for lower states (first steps chosen on PET-OMat-S v1.0.0, corrected to them), in the DFT code, 3 runs (144 atoms): 634 to 3,917 s each on 16 vCPUs (AMD EPYC, Intel Xeon).", "r²SCAN+rVV10 points that relax a cluster, with the search for lower states (first steps chosen on PET-MAD-S v1.6.0, corrected to them), in the DFT code (144 atoms): 1,184 s on 16 vCPUs (Intel Xeon 6975P-C).", "PBEsol points that relax a cluster, with the search for lower states (first steps chosen on PET-OMat-S v1.0.0, corrected to them), in the DFT code (144 atoms): 503 s on 16 vCPUs (Intel Xeon 6975P-C).", "rev-vdW-DF2 points that relax a cluster, with the search for lower states (first steps chosen on PET-OMat-S v1.0.0, corrected to them), in the DFT code (144 atoms): 256 s on 16 vCPUs (AMD EPYC).", "HSE06+D3(BJ) single point of a cluster on its slab, with the search for lower states, in the DFT code, 2 runs (144 atoms): 2,094 to 2,626 s each on 32 vCPUs (AMD EPYC 9755, Intel Xeon).", "r²SCAN+rVV10 single points of a cluster lifted off its slab, with the search for lower states, in the DFT code, 2 runs (4 atoms): 121 to 186 s each on 8 vCPUs (AMD EPYC 9755).", "PBEsol points that relax a cluster, with the search for lower states (first steps chosen on PET-MAD-S v1.6.0, corrected to them), in the DFT code (144 atoms): 472 s on 16 vCPUs (Intel Xeon).", "rev-vdW-DF2 points that relax a cluster, with the search for lower states (first steps chosen on PET-MAD-S v1.6.0, corrected to them), in the DFT code (144 atoms): 1,028 s on 16 vCPUs (Intel Xeon)."]}